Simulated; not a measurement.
{"formula": "Cs3NbOS3", "space_group": "R3m", "property": "orbital make-up of the electronic states", "method": {"name": "r²SCAN+rVV10, with Löwdin's projections of the states", "program": "our DFT code", "known_error": "In our tests on 61 crystals, our DFT code and VASP agreed within 0.05 eV on a centre and 1 point on a share nine times in ten, but another choice of orbitals often changes a share by 10 to 60% of itself, and typically moves a centre by 0.1 eV, or by 0.3 for an early metal's d and 0.7 for a metal's p."}, "notes": ["Our DFT code projects the states on free atoms' orbitals, made orthogonal by Löwdin's method, and our own script averages over energy, so counts and shares are approximate.", "A shell's centre is the mean energy of the middle 80% of its filled states, over all its element's atoms, and its marks are the means around their 10% and 90% points. Its count includes its share of the bonds, so a formally empty shell has one too.", "What a shell has below the lowest energy that is counted, as in the 2s bands of N, O and F, is left out, so its count can be short.", "Energies are from the valence-band top, and states are counted down to −12 eV, or −17 for Cs 5p. A shell may have gaps between its marks, so its centre is a mean and needn't be a level. Weight in a distant band can pull a mark far out, and the centre too.", "The shares of the highest filled and the lowest empty state are means over any states that are degenerate with them. Those within 0.3 eV can differ, since a flatter band nearby can outweigh that state.", "The rest of the states lies in shells that aren't named, such as most elements' outer s, or in no orbital, as between the atoms. Most metals' empty p shells aren't projected on, so their neighbours' counts and shares take in part of that weight.", "The empty d shell of Cs isn't projected on, so the other atoms' shares take in part of that weight.", "These states are calculated without spin–orbit coupling, which would split Cs 5p.", "The remaining notes are on the crystal's structure and ground state.", "The gap in r²SCAN+rVV10 is typically 20 to 30% too narrow, by our tests."], "structure": {"cell": {"a": 11.273, "c": 7.121}, "sites": [["Cs", "9b", 0.1381, 0.8619, 0], ["Nb", "3a", 0, 0, 0.5943], ["O", "3a", 0, 0, 0.8443], ["S", "9b", 0.1134, 0.8866, 0.4992]], "relaxed_in": "r²SCAN+rVV10", "starting_structure": "a guess, made by putting other elements into another crystal's structure, and relaxing or resizing it with learned potentials"}, "values": {"filled_shells": {"Cs 5p": {"electrons_per_atom": 6.0, "centre_eV": -7.52, "lower_mark_eV": -7.9, "upper_mark_eV": -7.2}, "Nb 4d": {"electrons_per_atom": 3.5, "centre_eV": -2.5, "lower_mark_eV": -7.1, "upper_mark_eV": -1.3}, "O 2p": {"electrons_per_atom": 4.8, "centre_eV": -2.82, "lower_mark_eV": -3.6, "upper_mark_eV": -1.0}, "S 3p": {"electrons_per_atom": 4.9, "centre_eV": -1.02, "lower_mark_eV": -2.1, "upper_mark_eV": -0.3}}, "shares_within_0.3_eV_of_the_valence_band_top_percent": {"S 3p": 95, "O 2p": 1, "the rest": 3}, "shares_within_0.3_eV_of_the_conduction_band_bottom_percent": {"Nb 4d": 54, "S 3p": 22, "O 2p": 4, "the rest": 21}, "shares_of_the_highest_filled_state_percent": {"S 3p": 98, "the rest": 2}, "shares_of_the_lowest_empty_state_percent": {"Nb 4d": 56, "S 3p": 12, "O 2p": 5, "the rest": 27}}, "ground_state": {"method": "r²SCAN+rVV10", "program": "our DFT code", "energy_above_hull_meV_per_atom": 0, "magnetic_order": "none"}, "notes_on_the_results": {"notes": ["The highest energy at which Cs 5p holds most of the states is −7.16 eV, and the next band begins 3.85 eV above that."]}, "run_times": {"this_property": ["Our DFT code, r²SCAN+rVV10 single point with density of states (8 atoms, 5×5×5 k-mesh, 10×10×10 k-mesh for the density of states): 27 s on 16 vCPUs (Intel Xeon)."]}}